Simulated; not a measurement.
{"material": "Fd-3m La₂Hf₂O₇(110) on Cc Ga₂Se₃(010)", "family": "junctions of semiconductors and insulators", "design": {"substrate": "Ga2Se3", "film": "La2Hf2O7", "fit": 1}, "method": "One abrupt interface between two stoichiometric slabs in vacuum, at 0 K, with the film strained to the substrate. Indices are on the axes of each space group's standard setting. Each crystal was relaxed beforehand in r²SCAN+rVV10 in VASP. The learned potential PET-MAD ranked its faces and endings, and with D3 chose the arrangement, and but for magnetic metals and some other magnets set the film's thinning and inner displacements and each slab's far face, which DFT holds as they are. r²SCAN+rVV10 in our DFT code (PAW, 480 eV, dipole correction) relaxed up to 6 Å on each side of the interface, and the same atoms of each slab alone, for up to three pairs of endings. The values are those of the pair with the highest work of separation less the cost of its two cuts, which is the potential's less what the bare slabs gain in DFT. Band edges are those of the unstrained bulk crystals in HSE06, plus any spin–orbit shift from r²SCAN in VASP, lined up by the atoms' potentials in each slab's middle, and followed to the interface along any field there.", "check_against_measurements": {"summary": "The valence offsets were compared with published measurements on 103 pairs, whatever face was measured, and the conduction offsets on 40, many of them derived from measured gaps. They were 0.91 and 0.93 eV off (root mean square). Half of the valence offsets were within 0.38 eV, but 19 missed by over 1 eV, and the worst by 3.9 eV. Sorted afterwards, those with a face that is said to be made neutral by a partly filled plane, or with a warning of a field, did no better than predicting no change, and those with a gap of over 6 eV were about 1.2 eV off. The work and the dipole are unchecked. About a fifth of the library was added after this comparison: most of its magnets, ordered alloys and semimetals, every crystal of over 24 atoms, and those with Pr, Nd or a noble gas.", "properties": {"valence offset": {"bar": "missed, with a mean error in a change of 0.92 eV, against a bar of 0.35 and 1.76 for predicting no change", "least_change_taken_as_resolved": "0.95 eV"}, "conduction offset": {"bar": "missed, with a mean error in a change of 0.70 eV, against a bar of 0.35 and 1.42 for predicting no change", "least_change_taken_as_resolved": "0.95 eV"}}}, "known_limit": "Our DFT code often warns that a k-mesh, which is shifted off Γ, lacks the crystal's symmetry. For 107 bulk crystals with that warning, the HSE06 gaps were within 0.1 eV of VASP's. Its effect on the slabs is untested.", "warnings": ["Nothing tests how far the two crystals would react in time, or whether this interface could be grown. Other faces, endings or oxygen contents can give very different values."], "caution": "Some of these results are doubtful; see the notes after them.", "substrate": {"formula": "Ga2Se3", "space_group": "Cc", "lattice_lengths_A": [6.68, 11.665, 6.658], "face": "(010)", "cells_in_the_ending": 1, "outer_planes_before_relaxing": "GaSe₂, Ga₂Se₂ at 2.0 Å", "on_the_relaxed_bare_face": "each element's outermost atom lies at a depth of 0.0 Å for Se and 0.6 Å for Ga", "hse06_gap_eV": 2.06, "r2scan_rvv10_gap_without_spin_orbit_coupling_eV": 1.6, "spin_orbit_coupling_included": true, "bare_ionisation_energy_eV": 5.8, "bare_electron_affinity_eV": 3.75}, "film": {"formula": "La2Hf2O7", "space_group": "Fd-3m", "lattice_lengths_A": [10.736, 10.736, 10.736], "face": "(110)", "cells_in_the_ending": 1, "outer_planes_before_relaxing": "O₂, LaHf at 0.3 Å, O₂ at 0.7 Å, La₂Hf₂O₆ at 2.2 Å (the cut goes through a plane of O₄, and leaves it partly filled, with O₂)", "on_the_relaxed_bare_face": "each element's outermost atom lies at a depth of 0.0 Å for O, 0.2 Å for La and 0.3 Å for Hf", "note": "The lattice lengths are the unstrained crystal's, and the bare levels the strained film's.", "hse06_gap_eV": 5.9, "r2scan_rvv10_gap_without_spin_orbit_coupling_eV": 4.76, "spin_orbit_coupling_included": true, "bare_ionisation_energy_eV": 6.72, "bare_electron_affinity_eV": 0.82}, "fit": "1 cell of La₂Hf₂O₇(110) on 2 of Ga₂Se₃(010), with [1-10] along [101], in 84.2 Å² and 190 atoms; the film is strained by +2.4% and +0.9% in the plane and −1.0% along its normal", "values": {"valence_offset_eV": -2.11, "conduction_offset_eV": 1.74, "work_of_separation_J_per_m2": 0.76, "shortest_distance_across_A": 1.84, "interface_dipole_eV": -1.2, "alignment": "straddling (type I), with the lower conduction edge in Ga₂Se₃ and the higher valence edge in Ga₂Se₃"}, "standard_errors": {}, "definitions": {"valence_offset_eV": "The film's valence edge less the substrate's.", "conduction_offset_eV": "The film's conduction edge less the substrate's.", "work_of_separation_J_per_m2": "The energy to part the interface into two relaxed slabs, with the film still strained.", "shortest_distance_across_A": "The shortest distance between an atom of the substrate and one of the film.", "interface_dipole_eV": "How far joining raises the film's levels against the substrate's, from where a common vacuum level puts them."}, "search": ["the learned potential PET-MAD, with D3's dispersion, relaxed 32 placings, and has a work of separation of 0.73 J/m² for this one", "Ga₂Se₃ ends, before relaxing and in one cell of its face, in GaSe₂, Ga₂Se₂ at 2.0 Å", "La₂Hf₂O₇ ends, before relaxing and in one cell of its face, in O₂, LaHf at 0.3 Å, O₂ at 0.7 Å, La₂Hf₂O₆ at 2.2 Å (the cut goes through a plane of O₄, and leaves it partly filled, with O₂)"], "other_endings": [], "bonding": "shortest distance across 1.84 Å (O–Ga, the film's atom first); contacts within 1.17 times their covalent radii and 0.7 Å of both atoms' shortest: O–Ga 1.2 per nm² at 1.84 Å, Hf–Se 1.2 per nm² at 3.03 Å, La–Se 1.2 per nm² at 3.13 Å", "structure": {"cell_A": [[4.516, 6.327, 0.0], [-8.8, 6.327, 0.0], [0.0, 0.0, 56.0]], "symbols": "Se Se Ga Se Ga Ga Se Ga Se Se Se Se Ga Se Ga Ga Se Ga Se Se Se Se Ga Se Ga Ga Se Ga Se Se Se Se Ga Se Ga Ga Se Ga Se Se Se Se Ga Se Ga Ga Se Ga Se Se Se Se Ga Se Ga Ga Se Ga Se Se Se Se Ga Se Ga Ga Se Ga Se Se Se Se Ga Se Ga Ga Se Ga Se Se O O La Hf O O La La Hf Hf O O O O O O O O O O La La Hf Hf O O O O La La Hf Hf O O O O O O O O O O La La Hf Hf O O O O La La Hf Hf O O O O O O O O O O La La Hf Hf O O O O La La Hf Hf O O O O O O O O O O La La Hf Hf O O O O La La Hf Hf O O O O O O O O La Hf O O", "substrate_atoms": 80, "positions_from_the_learned_potential_A": [[2.2, 5.34, 6.66], [0.12, 2.29, 6.81], [-2.51, 6.4, 7.26], [-5.51, 8.56, 8.64], [-3.2, 9.31, 8.74], [1.28, 6.08, 8.72], [-1.08, 5.41, 8.93], [-6.53, 9.49, 10.67], [2.35, 5.49, 10.74], [0.04, 2.11, 10.76], [-5.43, 8.44, 12.6], [-0.95, 5.5, 12.62], [-3.22, 9.49, 12.67], [2.21, 5.43, 14.48], [-4.25, 12.46, 14.56], [-6.5, 9.3, 14.63], [-0.05, 2.26, 14.71], [-5.48, 6.33, 16.52], [-5.35, 8.66, 16.57], [-1.03, 5.27, 16.59], [2.29, 5.27, 18.43], [0.12, 2.33, 18.45], [-2.15, 6.33, 18.5], [-5.52, 8.59, 20.32], [-3.18, 9.3, 20.39], [1.22, 6.13, 20.46], [-1.12, 5.43, 20.54], [2.25, 3.17, 22.36], [2.38, 5.5, 22.4], [0.04, 2.11, 22.42], [-5.43, 8.45, 24.26], [-1.01, 5.49, 24.36], [-3.18, 9.46, 24.36], [2.11, 5.48, 26.22], [-4.34, 12.42, 26.12], [-6.58, 9.39, 26.18], [-0.06, 2.24, 26.39], [-5.89, 6.27, 27.57], [-5.27, 8.49, 28.01], [-1.07, 5.39, 28.56], [-4.46, 5.34, 6.66], [-2.03, 8.62, 6.81], [4.15, 6.4, 7.26], [1.15, 8.56, 8.64], [-1.06, 2.98, 8.74], [-5.38, 6.08, 8.72], [-3.23, 11.74, 8.93], [-4.39, 3.16, 10.67], [-4.31, 5.49, 10.74], [-2.1, 8.44, 10.76], [1.22, 8.44, 12.6], [-7.61, 5.5, 12.62], [-1.08, 3.17, 12.67], [-4.45, 5.43, 14.48], [-2.1, 6.13, 14.56], [0.15, 9.3, 14.63], [-2.19, 8.59, 14.71], [1.18, 6.33, 16.52], [-3.21, 2.33, 16.57], [-3.18, 11.6, 16.59], [-4.36, 5.27, 18.43], [-2.02, 8.66, 18.45], [4.51, 6.33, 18.5], [1.14, 8.59, 20.32], [-1.03, 2.97, 20.39], [-5.43, 6.13, 20.46], [-3.26, 11.75, 20.54], [0.11, 9.49, 22.36], [-4.28, 5.5, 22.4], [-2.11, 8.44, 22.42], [1.23, 8.41, 24.27], [-3.11, 11.8, 24.23], [-1.09, 3.16, 24.34], [-4.33, 5.36, 26.06], [-1.94, 6.05, 26.45], [0.17, 9.24, 26.31], [-2.15, 8.54, 26.39], [1.07, 6.4, 28.38], [-3.22, 2.42, 28.29], [-3.37, 11.55, 28.14], [1.84, 5.58, 49.33], [-0.82, 2.07, 49.34], [1.86, 3.21, 49.12], [3.75, 6.41, 49.01], [-7.5, 6.67, 48.79], [-4.72, 10.56, 48.79], [-1.71, 3.14, 47.41], [0.49, 6.28, 47.33], [-6.33, 6.34, 47.19], [-3.95, 9.63, 47.17], [0.68, 3.81, 47.34], [0.7, 8.56, 47.23], [-2.18, 10.65, 47.16], [-5.6, 8.32, 47.43], [3.18, 6.77, 47.2], [-1.82, 5.58, 47.29], [-7.46, 6.86, 45.68], [-4.77, 5.81, 45.92], [-2.96, 8.32, 45.91], [-4.82, 10.54, 45.68], [-0.53, 9.48, 45.59], [1.49, 3.19, 45.32], [3.79, 6.34, 45.31], [-2.73, 6.23, 45.55], [1.84, 5.76, 45.05], [-0.78, 6.79, 45.05], [-2.64, 4.22, 45.03], [-0.81, 2.05, 45.05], [-3.87, 9.45, 43.53], [-6.13, 6.29, 43.53], [0.53, 6.29, 43.53], [-1.73, 3.13, 43.53], [-1.66, 10.26, 43.53], [-6.08, 8.65, 43.53], [0.1, 4.21, 43.53], [0.96, 8.37, 43.54], [-3.51, 6.8, 43.53], [-4.23, 12.1, 43.53], [-0.78, 6.79, 41.99], [1.85, 5.79, 41.99], [-0.83, 2.04, 41.99], [-2.62, 4.21, 41.99], [1.6, 3.12, 41.65], [-0.54, 9.45, 41.65], [-2.8, 6.29, 41.65], [3.86, 6.29, 41.66], [-4.81, 5.78, 41.32], [-7.44, 6.79, 41.32], [-4.77, 10.54, 41.31], [-2.97, 8.37, 41.32], [-1.73, 3.12, 39.78], [0.53, 6.29, 39.78], [-6.13, 6.29, 39.78], [-3.87, 9.45, 39.77], [0.49, 3.93, 39.78], [0.58, 8.65, 39.78], [-2.05, 10.54, 39.77], [-5.69, 8.37, 39.78], [3.15, 6.8, 39.78], [-2.09, 5.77, 39.78], [-7.44, 6.79, 38.23], [-4.81, 5.79, 38.24], [-2.97, 8.37, 38.24], [-4.77, 10.54, 38.23], [-0.54, 9.45, 37.9], [1.6, 3.13, 37.9], [3.86, 6.29, 37.9], [-2.8, 6.29, 37.9], [1.84, 5.78, 37.56], [-0.78, 6.79, 37.56], [-2.62, 4.21, 37.56], [-0.83, 2.04, 37.56], [-3.82, 9.34, 36.04], [-6.08, 6.26, 36.08], [0.51, 6.33, 36.03], [-1.77, 3.14, 36.02], [-1.63, 10.23, 35.99], [-6.06, 8.62, 36.04], [0.1, 4.21, 36.02], [1.0, 8.34, 36.09], [-3.48, 6.8, 35.99], [-4.23, 12.13, 36.03], [-0.76, 6.83, 34.49], [1.82, 5.8, 34.5], [-0.84, 2.06, 34.47], [-2.66, 4.22, 34.52], [1.49, 3.21, 34.24], [-0.55, 9.48, 33.92], [-2.71, 6.23, 33.99], [3.77, 6.36, 34.24], [-4.75, 5.78, 33.69], [-7.45, 6.87, 33.93], [-4.84, 10.52, 33.94], [-2.96, 8.31, 33.66], [-1.7, 3.16, 32.1], [0.49, 6.3, 32.24], [-6.28, 6.32, 32.47], [-3.99, 9.63, 32.43], [0.67, 3.88, 32.23], [0.71, 8.56, 32.31], [-2.19, 10.64, 32.43], [-5.59, 8.29, 32.2], [3.19, 6.71, 32.3], [-1.81, 5.59, 32.28], [-7.37, 6.75, 30.84], [-4.77, 10.63, 30.89], [1.68, 2.82, 30.42], [3.91, 6.35, 30.5], [1.96, 5.87, 29.9], [-0.56, 2.08, 30.29]], "relaxed_positions_A": [[2.2, 5.34, 6.66], [0.12, 2.29, 6.81], [-2.51, 6.4, 7.26], [-5.51, 8.56, 8.64], [-3.2, 9.31, 8.74], [1.28, 6.08, 8.72], [-1.08, 5.41, 8.93], [-6.53, 9.49, 10.67], [2.35, 5.49, 10.74], [0.04, 2.11, 10.76], [-5.43, 8.44, 12.6], [-0.95, 5.5, 12.62], [-3.22, 9.49, 12.67], [2.21, 5.43, 14.48], [-4.25, 12.46, 14.56], [-6.5, 9.3, 14.63], [-0.05, 2.26, 14.71], [-5.48, 6.33, 16.52], [-5.35, 8.66, 16.57], [-1.03, 5.27, 16.59], [2.29, 5.27, 18.43], [0.12, 2.33, 18.45], [-2.15, 6.33, 18.5], [-5.52, 8.59, 20.32], [-3.18, 9.3, 20.39], [1.22, 6.13, 20.46], [-1.12, 5.43, 20.54], [2.25, 3.17, 22.36], [2.38, 5.5, 22.4], [0.04, 2.11, 22.42], [-5.43, 8.45, 24.26], [-1.02, 5.49, 24.33], [-3.18, 9.48, 24.35], [2.1, 5.46, 26.25], [-4.36, 12.41, 26.13], [-6.59, 9.38, 26.18], [-0.08, 2.24, 26.37], [-5.91, 6.25, 27.58], [-5.28, 8.47, 28.01], [-1.1, 5.4, 28.52], [-4.46, 5.34, 6.66], [-2.03, 8.62, 6.81], [4.15, 6.4, 7.26], [1.15, 8.56, 8.64], [-1.06, 2.98, 8.74], [-5.38, 6.08, 8.72], [-3.23, 11.74, 8.93], [-4.39, 3.16, 10.67], [-4.31, 5.49, 10.74], [-2.1, 8.44, 10.76], [1.22, 8.44, 12.6], [-7.61, 5.5, 12.62], [-1.08, 3.17, 12.67], [-4.45, 5.43, 14.48], [-2.1, 6.13, 14.56], [0.15, 9.3, 14.63], [-2.19, 8.59, 14.71], [1.18, 6.33, 16.52], [-3.21, 2.33, 16.57], [-3.18, 11.6, 16.59], [-4.36, 5.27, 18.43], [-2.02, 8.66, 18.45], [4.51, 6.33, 18.5], [1.14, 8.59, 20.32], [-1.03, 2.97, 20.39], [-5.43, 6.13, 20.46], [-3.26, 11.75, 20.54], [0.11, 9.49, 22.36], [-4.28, 5.5, 22.4], [-2.11, 8.44, 22.42], [1.22, 8.4, 24.25], [-3.11, 11.82, 24.23], [-1.1, 3.17, 24.33], [-4.34, 5.35, 26.07], [-1.95, 6.06, 26.42], [0.16, 9.24, 26.3], [-2.16, 8.54, 26.38], [1.05, 6.39, 28.4], [-3.18, 2.4, 28.25], [-3.4, 11.55, 28.16], [1.85, 5.59, 49.36], [-0.81, 2.07, 49.38], [1.87, 3.21, 49.16], [3.76, 6.41, 49.04], [-7.49, 6.68, 48.82], [-4.71, 10.56, 48.83], [-1.7, 3.14, 47.44], [0.5, 6.28, 47.36], [-6.32, 6.35, 47.22], [-3.94, 9.63, 47.2], [0.69, 3.82, 47.37], [0.71, 8.57, 47.26], [-2.17, 10.66, 47.19], [-5.59, 8.32, 47.47], [3.19, 6.78, 47.24], [-1.81, 5.59, 47.32], [-7.45, 6.87, 45.71], [-4.76, 5.81, 45.95], [-2.95, 8.33, 45.94], [-4.81, 10.55, 45.71], [-0.52, 9.49, 45.62], [1.49, 3.19, 45.35], [3.79, 6.35, 45.35], [-2.73, 6.24, 45.58], [1.85, 5.77, 45.08], [-0.77, 6.79, 45.08], [-2.63, 4.22, 45.06], [-0.8, 2.05, 45.09], [-3.86, 9.46, 43.56], [-6.12, 6.29, 43.56], [0.54, 6.29, 43.56], [-1.72, 3.13, 43.56], [-1.65, 10.26, 43.56], [-6.07, 8.65, 43.57], [0.1, 4.21, 43.56], [0.97, 8.38, 43.57], [-3.5, 6.81, 43.56], [-4.22, 12.11, 43.56], [-0.77, 6.8, 42.02], [1.85, 5.79, 42.03], [-0.82, 2.04, 42.03], [-2.62, 4.22, 42.02], [1.61, 3.13, 41.69], [-0.53, 9.46, 41.68], [-2.79, 6.3, 41.69], [3.87, 6.29, 41.69], [-4.81, 5.79, 41.35], [-7.43, 6.8, 41.35], [-4.76, 10.55, 41.35], [-2.97, 8.37, 41.35], [-1.72, 3.13, 39.81], [0.54, 6.29, 39.81], [-6.12, 6.29, 39.81], [-3.86, 9.46, 39.81], [0.49, 3.94, 39.81], [0.58, 8.65, 39.81], [-2.04, 10.54, 39.81], [-5.69, 8.38, 39.81], [3.16, 6.81, 39.81], [-2.08, 5.78, 39.81], [-7.43, 6.8, 38.27], [-4.81, 5.79, 38.27], [-2.97, 8.37, 38.27], [-4.76, 10.54, 38.27], [-0.53, 9.46, 37.93], [1.61, 3.13, 37.93], [3.87, 6.3, 37.93], [-2.79, 6.29, 37.93], [1.85, 5.79, 37.59], [-0.77, 6.8, 37.59], [-2.62, 4.22, 37.59], [-0.82, 2.04, 37.59], [-3.81, 9.37, 36.07], [-6.06, 6.27, 36.11], [0.51, 6.33, 36.07], [-1.76, 3.15, 36.05], [-1.62, 10.25, 36.01], [-6.05, 8.63, 36.07], [0.1, 4.22, 36.04], [1.01, 8.35, 36.11], [-3.47, 6.8, 36.02], [-4.21, 12.12, 36.06], [-0.76, 6.84, 34.52], [1.83, 5.81, 34.52], [-0.84, 2.06, 34.49], [-2.65, 4.22, 34.55], [1.52, 3.21, 34.26], [-0.55, 9.49, 33.96], [-2.7, 6.24, 34.02], [3.79, 6.35, 34.27], [-4.74, 5.79, 33.7], [-7.45, 6.87, 33.94], [-4.84, 10.53, 33.95], [-2.96, 8.32, 33.69], [-1.68, 3.15, 32.18], [0.52, 6.3, 32.29], [-6.28, 6.32, 32.49], [-3.99, 9.63, 32.45], [0.68, 3.88, 32.25], [0.72, 8.57, 32.35], [-2.2, 10.65, 32.45], [-5.6, 8.3, 32.23], [3.2, 6.7, 32.33], [-1.79, 5.59, 32.31], [-7.37, 6.74, 30.85], [-4.78, 10.63, 30.91], [1.7, 2.84, 30.45], [3.91, 6.37, 30.53], [1.95, 5.86, 29.92], [-0.56, 2.08, 30.32]], "largest_force_eV_per_A": 0.014}, "notes_on_the_results": {"warnings": ["La₂Hf₂O₇'s bare levels, and so the dipole, are those of its partly filled plane, and may be far from a real surface's. So may the line-up, where the crystals hardly bond."]}, "run_times": ["structure search with the learned potential PET-MAD and D3 (190 atoms): 349 s on 16 vCPUs (Intel Xeon).", "r²SCAN+rVV10 potentials and edges of a bulk crystal in our DFT code, 2 runs (10 to 22 atoms): 9 to 39 s each on 16 vCPUs (AMD EPYC).", "HSE06 band edges of a bulk crystal in our DFT code (10 atoms): 19 s on 16 vCPUs (AMD EPYC).", "HSE06 band edges of a bulk crystal in our DFT code (22 atoms): 20 s on 60 vCPUs (AMD EPYC).", "r²SCAN+rVV10 relaxation of a slab in our DFT code, 3 runs (80 to 190 atoms): 58 to 878 s each on 16 vCPUs (AMD EPYC, Intel Xeon).", "r²SCAN+rVV10 single point of a slab in our DFT code, 3 runs (80 to 190 atoms): 85 to 337 s each on 16 vCPUs (AMD EPYC, Intel Xeon)."]}